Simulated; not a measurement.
{"material": "Pa-3 MgTe₂(110) on Pnma ScAlO₃(100)", "family": "junctions of semiconductors and insulators", "design": {"substrate": "ScAlO3", "film": "MgTe2", "fit": 1}, "method": "One abrupt interface between two stoichiometric slabs in vacuum, at 0 K, with the film strained to the substrate. Indices are on the axes of each space group's standard setting. Each crystal was relaxed beforehand in r²SCAN+rVV10 in VASP. The learned potential PET-MAD ranked its faces and endings, and with D3 chose the arrangement, and but for magnetic metals and some other magnets set the film's thinning and inner displacements and each slab's far face, which DFT holds as they are. r²SCAN+rVV10 in our DFT code (PAW, 480 eV, dipole correction) relaxed up to 6 Å on each side of the interface, and the same atoms of each slab alone, for up to three pairs of endings. The values are those of the pair with the highest work of separation less the cost of its two cuts, which is the potential's less what the bare slabs gain in DFT. Band edges are those of the unstrained bulk crystals in HSE06, plus any spin–orbit shift from r²SCAN in VASP, lined up by the atoms' potentials in each slab's middle, and followed to the interface along any field there.", "check_against_measurements": {"summary": "The valence offsets were compared with published measurements on 103 pairs, whatever face was measured, and the conduction offsets on 40, many of them derived from measured gaps. They were 0.91 and 0.93 eV off (root mean square). Half of the valence offsets were within 0.38 eV, but 19 missed by over 1 eV, and the worst by 3.9 eV. Sorted afterwards, those with a face that is said to be made neutral by a partly filled plane, or with a warning of a field, did no better than predicting no change, and those with a gap of over 6 eV were about 1.2 eV off. The work and the dipole are unchecked. About a fifth of the library was added after this comparison: most of its magnets, ordered alloys and semimetals, every crystal of over 24 atoms, and those with Pr, Nd or a noble gas.", "properties": {"valence offset": {"bar": "missed, with a mean error in a change of 0.92 eV, against a bar of 0.35 and 1.76 for predicting no change", "least_change_taken_as_resolved": "0.95 eV"}, "conduction offset": {"bar": "missed, with a mean error in a change of 0.70 eV, against a bar of 0.35 and 1.42 for predicting no change", "least_change_taken_as_resolved": "0.95 eV"}}}, "warnings": ["Nothing tests how far the two crystals would react in time, or whether this interface could be grown. Other faces, endings or oxygen contents can give very different values."], "caution": "Some of these results are doubtful; see the notes after them.", "substrate": {"formula": "ScAlO3", "space_group": "Pnma", "lattice_lengths_A": [5.224, 7.183, 4.926], "face": "(100)", "cells_in_the_ending": 1, "outer_planes_before_relaxing": "O₂, ScO at 0.7 Å, Al₂O at 1.1 Å, Sc at 1.4 Å", "on_the_relaxed_bare_face": "each element's outermost atom lies at a depth of 0.0 Å for O, 0.6 Å for Sc and 0.9 Å for Al", "hse06_gap_eV": 6.54, "r2scan_rvv10_gap_without_spin_orbit_coupling_eV": 5.15, "spin_orbit_coupling_included": false, "bare_ionisation_energy_eV": 7.93, "bare_electron_affinity_eV": 1.39}, "film": {"formula": "MgTe2", "space_group": "Pa-3", "lattice_lengths_A": [7.043, 7.043, 7.043], "face": "(110)", "cells_in_the_ending": 1, "outer_planes_before_relaxing": "Te, Mg₂Te₂ at 1.1 Å, Te₂ at 2.4 Å (the cut goes through a plane of Te₂, and leaves it partly filled, with Te)", "on_the_relaxed_bare_face": "each element's outermost atom lies at a depth of 0.0 Å for Te and 1.5 Å for Mg", "note": "The lattice lengths are the unstrained crystal's, and the bare levels the strained film's.", "hse06_gap_eV": 1.74, "r2scan_rvv10_gap_without_spin_orbit_coupling_eV": 1.33, "spin_orbit_coupling_included": true, "bare_ionisation_energy_eV": 5.41, "bare_electron_affinity_eV": 3.67}, "fit": "1 cell of MgTe₂(110) on 2 of ScAlO₃(100), with [001] along [010], in 70.8 Å² and 194 atoms; the film is strained by +2.0% and −1.1% in the plane and −0.2% along its normal", "values": {"valence_offset_eV": 3.81, "conduction_offset_eV": -0.98, "work_of_separation_J_per_m2": 1.15, "shortest_distance_across_A": 2.06, "interface_dipole_eV": 1.3, "alignment": "straddling (type I), with the lower conduction edge in MgTe₂ and the higher valence edge in MgTe₂"}, "standard_errors": {}, "definitions": {"valence_offset_eV": "The film's valence edge less the substrate's.", "conduction_offset_eV": "The film's conduction edge less the substrate's.", "work_of_separation_J_per_m2": "The energy to part the interface into two relaxed slabs, with the film still strained.", "shortest_distance_across_A": "The shortest distance between an atom of the substrate and one of the film.", "interface_dipole_eV": "How far joining raises the film's levels against the substrate's, from where a common vacuum level puts them."}, "search": ["the learned potential PET-MAD, with D3's dispersion, relaxed 32 placings, and has a work of separation of 1.25 J/m² for this one", "ScAlO₃ ends, before relaxing and in one cell of its face, in O₂, ScO at 0.7 Å, Al₂O at 1.1 Å, Sc at 1.4 Å", "MgTe₂ ends, before relaxing and in one cell of its face, in Te, Mg₂Te₂ at 1.1 Å, Te₂ at 2.4 Å (the cut goes through a plane of Te₂, and leaves it partly filled, with Te)"], "other_endings": [], "bonding": "shortest distance across 2.06 Å (Mg–O, the film's atom first); contacts within 1.17 times their covalent radii and 0.7 Å of both atoms' shortest: Mg–O 8.5 per nm² at 2.06–2.24 Å, Te–Sc 4.2 per nm² at 2.83–3.16 Å, Te–Al 1.4 per nm² at 2.84 Å", "structure": {"cell_A": [[0.0, 7.183, 0.0], [-9.851, 0.0, 0.0], [0.0, 0.0, 53.76]], "symbols": "O O Sc O Al Al O Sc O O O O Sc O Al Al O Sc O O O O Sc O Al Al O Sc O O O O Sc O Al Al O Sc O O O O Sc O Al Al O Sc O O O O Sc O Al Al O Sc O O O O Sc O Al Al O Sc O O O O Sc O Al Al O Sc O O O O Sc O Al Al O Sc O O O O Sc O Al Al O Sc O O O O Sc O Al Al O Sc O O O O Sc O Al Al O Sc O O O O Sc O Al Al O Sc O O O O Sc O Al Al O Sc O O Te Mg Mg Te Te Te Te Mg Mg Te Te Te Te Mg Mg Te Te Te Te Mg Mg Te Te Te Te Mg Mg Te Te Te Te Mg Mg Te Te Te Te Mg Mg Te Te Te Te Mg Mg Te Te Te Te Mg Mg Te Te Te", "substrate_atoms": 140, "positions_from_the_learned_potential_A": [[-1.66, 3.43, 6.65], [-1.66, 0.16, 6.66], [-2.31, 5.39, 7.25], [-4.39, 1.8, 7.19], [-5.03, 0.12, 7.61], [-5.03, 3.47, 7.61], [-0.35, 5.39, 7.58], [-2.44, 1.8, 7.66], [-3.45, 4.02, 8.49], [-3.45, 6.75, 8.49], [-0.92, 3.17, 9.17], [-0.92, 0.42, 9.17], [-4.77, 5.39, 9.74], [-3.07, 1.8, 9.84], [-2.48, 0.03, 10.09], [-2.48, 3.56, 10.09], [-1.88, 5.39, 10.27], [-0.1, 1.8, 10.5], [-3.97, 4.04, 11.14], [-3.97, 6.74, 11.14], [-1.52, 3.16, 11.7], [-1.52, 0.43, 11.7], [-2.57, 5.39, 12.36], [-4.34, 1.8, 12.5], [-4.93, 0.0, 12.72], [-4.93, 3.59, 12.72], [-0.59, 5.39, 12.95], [-2.36, 1.8, 13.09], [-3.4, 4.03, 13.74], [-3.4, 6.75, 13.74], [-0.94, 3.16, 14.31], [-0.94, 0.43, 14.31], [-4.82, 5.39, 14.97], [-3.05, 1.8, 15.11], [-2.46, 0.0, 15.33], [-2.46, 3.59, 15.33], [-1.88, 5.39, 15.56], [-0.1, 1.8, 15.7], [-3.98, 4.03, 16.35], [-3.98, 6.75, 16.35], [-1.52, 3.16, 16.93], [-1.52, 0.43, 16.93], [-2.57, 5.39, 17.58], [-4.34, 1.8, 17.72], [-4.93, 0.0, 17.94], [-4.93, 3.59, 17.94], [-0.59, 5.39, 18.17], [-2.36, 1.8, 18.31], [-3.4, 4.03, 18.96], [-3.4, 6.75, 18.96], [-0.94, 3.15, 19.57], [-0.95, 0.42, 19.57], [-4.82, 5.4, 20.13], [-3.03, 1.79, 20.38], [-2.47, 7.17, 20.57], [-2.45, 3.6, 20.57], [-1.86, 5.38, 20.83], [-0.12, 1.77, 20.92], [-4.02, 4.02, 21.47], [-4.03, 6.76, 21.52], [-1.51, 3.13, 22.26], [-1.54, 0.39, 22.28], [-2.47, 5.46, 22.86], [-4.51, 1.84, 23.01], [-4.92, 7.11, 23.08], [-4.84, 3.72, 23.02], [-0.58, 5.33, 23.61], [-2.6, 1.8, 23.65], [-3.35, 4.03, 24.0], [-3.45, 6.86, 24.09], [-6.59, 3.43, 6.65], [-6.59, 0.16, 6.66], [-7.24, 5.39, 7.25], [-9.31, 1.8, 7.19], [-0.1, 0.12, 7.61], [-0.1, 3.47, 7.61], [-5.28, 5.39, 7.58], [-7.37, 1.8, 7.66], [-8.37, 4.02, 8.49], [-8.37, 6.75, 8.49], [-5.85, 3.17, 9.17], [-5.85, 0.42, 9.17], [-9.7, 5.39, 9.74], [-8.0, 1.8, 9.84], [-7.4, 0.03, 10.09], [-7.4, 3.56, 10.09], [-6.81, 5.39, 10.27], [-5.03, 1.8, 10.5], [-8.89, 4.04, 11.14], [-8.89, 6.74, 11.14], [-6.45, 3.16, 11.7], [-6.45, 0.43, 11.7], [-7.49, 5.39, 12.36], [-9.27, 1.8, 12.5], [0.0, 0.0, 12.72], [0.0, 3.59, 12.72], [-5.51, 5.39, 12.95], [-7.28, 1.8, 13.09], [-8.33, 4.03, 13.74], [-8.33, 6.75, 13.74], [-5.87, 3.16, 14.31], [-5.87, 0.43, 14.31], [-9.75, 5.39, 14.97], [-7.97, 1.8, 15.11], [-7.39, 0.0, 15.33], [-7.39, 3.59, 15.33], [-6.8, 5.39, 15.56], [-5.03, 1.8, 15.7], [-8.91, 4.03, 16.35], [-8.91, 6.75, 16.35], [-6.45, 3.16, 16.93], [-6.45, 0.43, 16.93], [-7.49, 5.39, 17.58], [-9.27, 1.8, 17.72], [0.0, 0.0, 17.94], [0.0, 3.59, 17.94], [-5.51, 5.39, 18.17], [-7.28, 1.8, 18.31], [-8.33, 4.03, 18.96], [-8.33, 6.75, 18.96], [-5.88, 3.15, 19.56], [-5.88, 0.44, 19.56], [-9.75, 5.4, 20.14], [-7.97, 1.8, 20.38], [-7.4, 7.17, 20.57], [-7.39, 3.61, 20.55], [-6.78, 5.39, 20.82], [-5.03, 1.8, 20.9], [-8.92, 4.05, 21.53], [-8.95, 6.75, 21.53], [-6.46, 3.21, 22.24], [-6.48, 0.43, 22.24], [-7.44, 5.35, 22.85], [-9.32, 1.79, 22.97], [-9.78, 7.11, 23.14], [-9.78, 3.65, 23.05], [-5.54, 5.36, 23.59], [-7.42, 1.85, 23.54], [-8.3, 3.88, 24.11], [-8.28, 6.72, 24.11], [-0.45, 2.71, 47.11], [-5.52, 5.0, 45.51], [-0.54, 5.1, 45.58], [-6.49, 0.57, 45.96], [-4.36, 2.39, 46.06], [-0.57, 0.84, 45.04], [-8.0, 4.23, 44.49], [-3.01, 1.58, 43.55], [-7.88, 1.38, 43.5], [-1.9, 4.29, 43.3], [-4.04, 6.01, 43.39], [-7.89, 5.92, 42.26], [-5.44, 2.32, 42.1], [-0.5, 5.12, 40.96], [-5.43, 5.12, 40.96], [-1.62, 0.71, 40.96], [-9.23, 2.34, 40.96], [-5.43, 0.71, 39.85], [-2.97, 4.3, 39.59], [-7.89, 1.53, 38.48], [-2.96, 1.53, 38.48], [-6.77, 4.31, 38.48], [-9.01, 5.93, 38.48], [-2.96, 5.94, 37.36], [-0.5, 2.34, 37.11], [-5.43, 5.12, 35.99], [-0.5, 5.12, 35.99], [-6.55, 0.71, 35.99], [-4.31, 2.34, 35.99], [-0.5, 0.71, 34.88], [-7.89, 4.3, 34.62], [-2.96, 1.53, 33.51], [-7.89, 1.53, 33.51], [-1.84, 4.31, 33.51], [-4.08, 5.93, 33.51], [-7.89, 5.94, 32.39], [-5.42, 2.34, 32.14], [-0.5, 5.12, 31.02], [-5.43, 5.12, 31.02], [-1.62, 0.71, 31.02], [-9.23, 2.34, 31.02], [-5.54, 0.68, 29.94], [-2.99, 4.32, 29.77], [-7.86, 1.8, 28.45], [-3.09, 1.58, 28.74], [-6.58, 4.46, 28.44], [-8.96, 5.91, 28.38], [-2.64, 6.09, 27.61], [-0.23, 3.02, 27.05], [-4.21, 5.4, 25.33], [-9.12, 5.31, 25.37], [-6.3, 0.81, 25.99], [-4.23, 2.53, 26.39], [-0.97, 0.71, 25.72]], "relaxed_positions_A": [[-1.66, 3.43, 6.65], [-1.66, 0.16, 6.66], [-2.31, 5.39, 7.25], [-4.39, 1.8, 7.19], [-5.03, 0.12, 7.61], [-5.03, 3.47, 7.61], [-0.35, 5.39, 7.58], [-2.44, 1.8, 7.66], [-3.45, 4.02, 8.49], [-3.45, 6.75, 8.49], [-0.92, 3.17, 9.17], [-0.92, 0.42, 9.17], [-4.77, 5.39, 9.74], [-3.07, 1.8, 9.84], [-2.48, 0.03, 10.09], [-2.48, 3.56, 10.09], [-1.88, 5.39, 10.27], [-0.1, 1.8, 10.5], [-3.97, 4.04, 11.14], [-3.97, 6.74, 11.14], [-1.52, 3.16, 11.7], [-1.52, 0.43, 11.7], [-2.57, 5.39, 12.36], [-4.34, 1.8, 12.5], [-4.93, 0.0, 12.72], [-4.93, 3.59, 12.72], [-0.59, 5.39, 12.95], [-2.36, 1.8, 13.09], [-3.4, 4.03, 13.74], [-3.4, 6.75, 13.74], [-0.94, 3.16, 14.31], [-0.94, 0.43, 14.31], [-4.82, 5.39, 14.97], [-3.05, 1.8, 15.11], [-2.46, 0.0, 15.33], [-2.46, 3.59, 15.33], [-1.88, 5.39, 15.56], [-0.1, 1.8, 15.7], [-3.98, 4.03, 16.35], [-3.98, 6.75, 16.35], [-1.52, 3.16, 16.93], [-1.52, 0.43, 16.93], [-2.57, 5.39, 17.58], [-4.34, 1.8, 17.72], [-4.93, 0.0, 17.94], [-4.93, 3.59, 17.94], [-0.59, 5.39, 18.17], [-2.36, 1.8, 18.31], [-3.4, 4.03, 18.96], [-3.4, 6.75, 18.96], [-0.95, 3.14, 19.55], [-0.95, 0.43, 19.55], [-4.81, 5.4, 20.15], [-3.04, 1.79, 20.36], [-2.47, 7.18, 20.59], [-2.44, 3.59, 20.59], [-1.86, 5.38, 20.82], [-0.13, 1.75, 20.95], [-4.02, 4.01, 21.46], [-4.03, 6.77, 21.52], [-1.5, 3.12, 22.24], [-1.53, 0.39, 22.25], [-2.44, 5.47, 22.88], [-4.5, 1.83, 23.01], [-4.92, 7.12, 23.1], [-4.82, 3.71, 23.03], [-0.55, 5.32, 23.58], [-2.6, 1.81, 23.72], [-3.33, 4.04, 24.0], [-3.44, 6.85, 24.09], [-6.59, 3.43, 6.65], [-6.59, 0.16, 6.66], [-7.24, 5.39, 7.25], [-9.31, 1.8, 7.19], [-0.1, 0.12, 7.61], [-0.1, 3.47, 7.61], [-5.28, 5.39, 7.58], [-7.37, 1.8, 7.66], [-8.37, 4.02, 8.49], [-8.37, 6.75, 8.49], [-5.85, 3.17, 9.17], [-5.85, 0.42, 9.17], [-9.7, 5.39, 9.74], [-8.0, 1.8, 9.84], [-7.4, 0.03, 10.09], [-7.4, 3.56, 10.09], [-6.81, 5.39, 10.27], [-5.03, 1.8, 10.5], [-8.89, 4.04, 11.14], [-8.89, 6.74, 11.14], [-6.45, 3.16, 11.7], [-6.45, 0.43, 11.7], [-7.49, 5.39, 12.36], [-9.27, 1.8, 12.5], [0.0, 0.0, 12.72], [0.0, 3.59, 12.72], [-5.51, 5.39, 12.95], [-7.28, 1.8, 13.09], [-8.33, 4.03, 13.74], [-8.33, 6.75, 13.74], [-5.87, 3.16, 14.31], [-5.87, 0.43, 14.31], [-9.75, 5.39, 14.97], [-7.97, 1.8, 15.11], [-7.39, 0.0, 15.33], [-7.39, 3.59, 15.33], [-6.8, 5.39, 15.56], [-5.03, 1.8, 15.7], [-8.91, 4.03, 16.35], [-8.91, 6.75, 16.35], [-6.45, 3.16, 16.93], [-6.45, 0.43, 16.93], [-7.49, 5.39, 17.58], [-9.27, 1.8, 17.72], [0.0, 0.0, 17.94], [0.0, 3.59, 17.94], [-5.51, 5.39, 18.17], [-7.28, 1.8, 18.31], [-8.33, 4.03, 18.96], [-8.33, 6.75, 18.96], [-5.88, 3.14, 19.54], [-5.88, 0.44, 19.54], [-9.75, 5.4, 20.16], [-7.98, 1.8, 20.35], [-7.39, 7.18, 20.58], [-7.38, 3.6, 20.56], [-6.77, 5.39, 20.8], [-5.04, 1.79, 20.93], [-8.91, 4.05, 21.51], [-8.95, 6.76, 21.53], [-6.44, 3.19, 22.22], [-6.46, 0.44, 22.21], [-7.43, 5.35, 22.85], [-9.29, 1.79, 22.95], [-9.78, 7.13, 23.17], [-9.76, 3.64, 23.05], [-5.52, 5.36, 23.56], [-7.41, 1.85, 23.58], [-8.27, 3.88, 24.1], [-8.25, 6.72, 24.09], [-0.51, 2.7, 47.2], [-5.58, 5.0, 45.6], [-0.59, 5.09, 45.68], [-6.54, 0.57, 46.06], [-4.41, 2.38, 46.15], [-0.62, 0.83, 45.14], [-8.05, 4.22, 44.59], [-3.06, 1.57, 43.65], [-7.93, 1.38, 43.6], [-1.95, 4.28, 43.39], [-4.1, 6.0, 43.49], [-7.94, 5.91, 42.36], [-5.49, 2.31, 42.2], [-0.56, 5.11, 41.06], [-5.48, 5.11, 41.06], [-1.67, 0.71, 41.06], [-9.28, 2.33, 41.06], [-5.48, 0.7, 39.94], [-3.02, 4.29, 39.69], [-7.94, 1.52, 38.58], [-3.02, 1.52, 38.57], [-6.82, 4.3, 38.57], [-9.06, 5.92, 38.58], [-3.01, 5.93, 37.46], [-0.55, 2.34, 37.21], [-5.48, 5.11, 36.09], [-0.55, 5.11, 36.09], [-6.6, 0.71, 36.09], [-4.36, 2.33, 36.09], [-0.56, 0.7, 34.97], [-7.95, 4.29, 34.72], [-3.02, 1.52, 33.61], [-7.94, 1.52, 33.6], [-1.9, 4.3, 33.6], [-4.13, 5.92, 33.61], [-7.94, 5.93, 32.49], [-5.48, 2.34, 32.24], [-0.56, 5.11, 31.12], [-5.48, 5.11, 31.12], [-1.67, 0.71, 31.12], [-9.28, 2.33, 31.12], [-5.58, 0.69, 30.02], [-3.03, 4.32, 29.83], [-7.88, 1.87, 28.6], [-3.13, 1.58, 28.83], [-6.6, 4.48, 28.5], [-9.02, 5.84, 28.44], [-2.65, 6.07, 27.67], [-0.23, 3.1, 27.04], [-4.19, 5.41, 25.36], [-9.08, 5.31, 25.38], [-6.26, 0.76, 25.98], [-4.2, 2.5, 26.36], [-0.93, 0.71, 25.72]], "largest_force_eV_per_A": 0.065}, "notes_on_the_results": {"warnings": ["MgTe₂'s bare levels, and so the dipole, are those of its partly filled plane, and may be far from a real surface's. So may the line-up, where the crystals hardly bond.", "The joined cell has rearranged, moving an atom of Mg in MgTe₂ by 1.5 Å, and another search could end elsewhere."]}, "run_times": ["structure search with the learned potential PET-MAD and D3 (194 atoms): 362 s on 16 vCPUs (Intel Xeon).", "r²SCAN+rVV10 potentials and edges of a bulk crystal in our DFT code, 2 runs (12 to 20 atoms): 5 to 6 s each on 16 vCPUs (AMD EPYC).", "HSE06 band edges of a bulk crystal in our DFT code, 2 runs (12 to 20 atoms): 11 to 18 s each on 16 vCPUs (AMD EPYC).", "r²SCAN+rVV10 relaxation of a slab in our DFT code, 3 runs (54 to 194 atoms): 56 to 1,244 s each on 16 vCPUs (AMD EPYC, Intel Xeon).", "r²SCAN+rVV10 single point of a slab in our DFT code, 3 runs (54 to 194 atoms): 51 to 263 s each on 16 vCPUs (AMD EPYC, Intel Xeon)."]}